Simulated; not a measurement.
{"series": "W at the Σ5 (210)[001] symmetric tilt boundary of fcc metals", "what_changes": "the host", "about": "These values are gathered from the members' own records, and the series may have further members that aren't given here. A pair of members is compared in the methods that have both. The methods disagree on it if two put it in opposite orders, each by more than any stated margin, and it's otherwise too close to tell if one is within that margin. Signs are counted likewise. A percentage is null where the mean size is within the margin. Agreement between methods doesn't show that they're right.", "quantities": [{"quantity": "segregation energy, in eV: the guest's lowest form at the boundary less its lowest in the bulk, so negative where it's bound", "methods_and_checks": [{"for": ["Ni"], "about": "In our tests on 14 cases in metals, twice the area moved the lowest segregation energy by 0.04 eV on average (6% of the mean size, and at most 0.20 eV), and the change in the work of separation by 0.05 eV on average (5% of the mean size, and at most 0.39 eV). Harder searches on other potentials found a form over 0.05 eV lower, in the bulk or at the boundary, in none of 40 random cases, and on the faces in 1 of 40. This sort missed its lab check, of segregation energies in metals. Differences between guests' enthalpies in one metal were off by 0.43 eV, or 139% of their measured size. The median of three of our higher-energy boundaries stood for a polycrystal. Ours is the lowest site's energy at 0 K, while a measurement is made hot, and averages over many sites."}, {"for": ["Cu", "Rh", "Ir"], "about": "r²SCAN relaxations, from a learned potential's search, with the other methods as single points on those structures, scaled to their own lattices. They're at 0 K, with one guest in a small periodic cell. In our tests on 14 cases in metals, twice the area moved the lowest segregation energy by 0.04 eV on average (6% of the mean size, and at most 0.20 eV), and the change in the work of separation by 0.05 eV on average (5% of the mean size, and at most 0.39 eV). Harder searches on other potentials found a form over 0.05 eV lower, in the bulk or at the boundary, in none of 40 random cases, and on the faces in 1 of 40. This sort missed its lab check, of segregation energies in metals. Differences between guests' enthalpies in one metal were off by 0.43 eV, or 139% of their measured size. The median of three of our higher-energy boundaries stood for a polycrystal. Ours is the lowest site's energy at 0 K, while a measurement is made hot, and averages over many sites."}], "members": [{"member": "Ni"}, {"member": "Cu", "r²SCAN": -0.32, "PBEsol": -0.34, "RPBE": -0.16}, {"member": "Rh", "r²SCAN": -0.07, "PBEsol": -0.08, "RPBE": -0.06}, {"member": "Ir", "r²SCAN": -0.11, "PBEsol": -0.11, "RPBE": -0.1}]}, {"quantity": "change in the ideal work of separation, in eV for each guest, when the boundary is parted into two free faces, with the guest in its lowest form on or just under either face", "methods_and_checks": ["r²SCAN relaxations, from a learned potential's search, with the other methods as single points on those structures, scaled to their own lattices. They're at 0 K, with one guest in a small periodic cell. In our tests on 14 cases in metals, twice the area moved the lowest segregation energy by 0.04 eV on average (6% of the mean size, and at most 0.20 eV), and the change in the work of separation by 0.05 eV on average (5% of the mean size, and at most 0.39 eV). Harder searches on other potentials found a form over 0.05 eV lower, in the bulk or at the boundary, in none of 40 random cases, and on the faces in 1 of 40. This sort passed its lab check, of the sign of a guest's effect on cohesion in metals. Most of those measurements are loose, and the size of the change is unchecked."], "members": [{"member": "Cu", "r²SCAN": -0.14, "PBEsol": -0.1, "RPBE": -0.24}, {"member": "Rh", "note": "In r²SCAN, on the faces, the cell without the guest is magnetic, which may be an artefact.", "r²SCAN": -0.21, "PBEsol": -0.19, "RPBE": -0.2}, {"member": "Ir", "note": "So its faces are metastable, and the value of a guest that disturbs them is unsure by up to about 0.5 eV.", "r²SCAN": -0.12, "PBEsol": -0.12, "RPBE": -0.12}], "agreement": {"margin": 0.05, "all methods": {"on_each_member's_sign": {"agree": 3, "disagree": 0}, "on_each_pair's_order": {"agree": 1, "disagree": 0, "too_close_to_tell": 2}}, "PBEsol against r²SCAN": {"on_each_member's_sign": {"agree": 3, "disagree": 0}, "on_each_pair's_order": {"agree": 2, "disagree": 0, "too_close_to_tell": 1}, "mean_difference": 0.02, "mean_absolute_difference_as_percent_of_the_mean_size": 12.8, "mean_absolute_difference_in_changes_between_members_as_percent_of_their_mean_size": 44.4}, "RPBE against r²SCAN": {"on_each_member's_sign": {"agree": 3, "disagree": 0}, "on_each_pair's_order": {"agree": 1, "disagree": 0, "too_close_to_tell": 2}, "mean_difference": -0.03, "mean_absolute_difference_as_percent_of_the_mean_size": 23.4, "mean_absolute_difference_in_changes_between_members_as_percent_of_their_mean_size": 122.2}}}]}